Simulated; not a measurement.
{"formula": "La2W3Si4", "space_group": "P2_1/c", "property": "plasma frequency and Fermi velocity", "method": {"name": "r²SCAN", "program": "The DFT code and BoltzTraP2 26.3.1", "known_error": "In our tests on 28 metals, its plasma frequencies missed the measured ones by 13% in the median and were mostly too high, most of all in the magnets Fe and FeSn, at 1.7 and 2.6 times the measured."}, "notes": ["BoltzTraP2 interpolated the bands from 1376 irreducible k-points. The sums over the Fermi surface are at 300 K, without spin–orbit coupling. The plasma frequency is Drude's, unscreened. All electrons are taken to have one mean free path λ, which isn't calculated. Correlations that make electrons heavier are left out."], "values": {"plasma_frequency_eV": 2.23, "rms_fermi_velocity_1e5_m_per_s": 3.07, "resistivity_times_mean_free_path_1e-16_ohm_m2": 33.4, "lowest_plasma_frequency_eV": 1.57, "highest_plasma_frequency_eV": 2.65, "resistivity_times_mean_free_path_along_best_axis_1e-16_ohm_m2": 24.8, "resistivity_times_mean_free_path_along_worst_axis_1e-16_ohm_m2": 58.9}, "structure": {"cell": {"a": 6.997, "b": 7.051, "c": 6.986, "beta": 109.2}, "sites": [["La", "4e", 0.3169, 0.1649, 0.4416], ["W", "2a", 0, 0, 0], ["W", "4e", 0.2365, 0.6574, 0.2486], ["Si", "4e", 0.0074, 0.6341, 0.8734], ["Si", "4e", 0.3965, 0.5539, 0.6214]], "relaxed_in": "r²SCAN", "starting_structure": "a guess, made by putting other elements into a known structure and scaling its cell"}, "ground_state": {"method": "r²SCAN", "program": "dft", "energy_above_hull_meV_per_atom": 143, "magnetic_order": "none"}, "notes_on_the_results": {"notes": ["The plasma frequency is 2.65 eV at 8° from c, 2.34 along b and 1.57 at 8° from the normal to the bc plane, with a root mean square of 2.23. On their own k-mesh, these sums have 0.37 states per eV and atom at the Fermi level.", "The resistivity times λ is 24.8 × 10⁻¹⁶ Ω m² at 9° from c, 30.8 along b and 58.9 at 9° from the normal to the bc plane, with a harmonic mean of 33.4."]}, "run_times": {"this_property": ["r²SCAN single point with band energies, 8 runs (18 atoms, 144 k-points): from 22 s (bands at 75 k-points) to 69 s (bands at 490 k-points) on 16 vCPUs, summing to 6.2 min.", "BoltzTraP2, band interpolation and Boltzmann transport, 4 runs (18 atoms, 7 bands): from 2 s (75 irreducible k-points) to 8 s (1,376 irreducible k-points) on 4 vCPUs (AMD EPYC), summing to 15 s.", "Together these used 1.7 vCPU-hours."]}}